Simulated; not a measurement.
{"material": "Pbcn Rh₂S₃(010) on P6₃22 SrTa₄O₁₁(10-12)", "family": "junctions of semiconductors and insulators", "design": {"substrate": "SrTa4O11", "film": "Rh2S3", "fit": 1}, "method": "One abrupt interface between two stoichiometric slabs in vacuum, at 0 K, with the film strained to the substrate. Indices are on the axes of each space group's standard setting. Each crystal was relaxed beforehand in r²SCAN+rVV10 in VASP. The learned potential PET-MAD ranked its faces and endings, and with D3 chose the arrangement, and but for magnetic metals and some other magnets set the film's thinning and inner displacements and each slab's far face, which DFT holds as they are. r²SCAN+rVV10 in our DFT code (PAW, 480 eV, dipole correction) relaxed up to 6 Å on each side of the interface, and the same atoms of each slab alone, for up to three pairs of endings. The values are those of the pair with the highest work of separation less the cost of its two cuts, which is the potential's less what the bare slabs gain in DFT. Band edges are those of the unstrained bulk crystals in HSE06, plus any spin–orbit shift from r²SCAN in VASP, lined up by the atoms' potentials in each slab's middle, and followed to the interface along any field there.", "check_against_measurements": {"summary": "The valence offsets were compared with published measurements on 103 pairs, whatever face was measured, and the conduction offsets on 40, many of them derived from measured gaps. They were 0.91 and 0.93 eV off (root mean square). Half of the valence offsets were within 0.38 eV, but 19 missed by over 1 eV, and the worst by 3.9 eV. Sorted afterwards, those with a face that is said to be made neutral by a partly filled plane, or with a warning of a field, did no better than predicting no change, and those with a gap of over 6 eV were about 1.2 eV off. The work and the dipole are unchecked. About a fifth of the library was added after this comparison: most of its magnets, ordered alloys and semimetals, every crystal of over 24 atoms, and those with Pr, Nd or a noble gas.", "properties": {"valence offset": {"bar": "missed, with a mean error in a change of 0.92 eV, against a bar of 0.35 and 1.76 for predicting no change", "least_change_taken_as_resolved": "0.95 eV"}, "conduction offset": {"bar": "missed, with a mean error in a change of 0.70 eV, against a bar of 0.35 and 1.42 for predicting no change", "least_change_taken_as_resolved": "0.95 eV"}}}, "warnings": ["Only those faces of SrTa₄O₁₁ that have small cells were tried, so it may have one of lower energy.", "Nothing tests whether the two crystals would react, or whether this interface could be grown. Other faces, endings or oxygen contents can give very different values."], "caution": "Some of these results are doubtful; see the notes after them.", "substrate": {"formula": "SrTa4O11", "space_group": "P6_322", "lattice_lengths_A": [6.243, 6.243, 12.349], "face": "(10-12)", "cells_in_the_ending": 1, "outer_planes_before_relaxing": "Ta₂O₂, O₃ at 0.5 Å, O₃ at 0.6 Å, SrTaO at 1.0 Å", "hse06_gap_eV": 4.91, "r2scan_rvv10_gap_without_spin_orbit_coupling_eV": 4.09, "spin_orbit_coupling_included": true, "bare_ionisation_energy_eV": 7.74, "bare_electron_affinity_eV": 2.83}, "film": {"formula": "Rh2S3", "space_group": "Pbcn", "lattice_lengths_A": [8.486, 5.989, 6.145], "face": "(010)", "cells_in_the_ending": 1, "outer_planes_before_relaxing": "S, S₂ at 0.4 Å, Rh₄ at 1.2 Å, S₂ at 2.1 Å", "note": "The lattice lengths are the unstrained crystal's, and the bare levels the strained film's.", "hse06_gap_eV": 1.14, "r2scan_rvv10_gap_without_spin_orbit_coupling_eV": 0.46, "spin_orbit_coupling_included": true, "bare_ionisation_energy_eV": 6.01, "bare_electron_affinity_eV": 4.86}, "fit": "2 cells of Rh₂S₃(010) on 1 of SrTa₄O₁₁(10-12), with [001] along [1-210], in 102.5 Å² and 320 atoms; the film is strained by +1.6% and −3.3% in the plane and +0.4% along its normal", "values": {"valence_offset_eV": 1.94, "conduction_offset_eV": -1.82, "work_of_separation_J_per_m2": 0.9, "shortest_distance_across_A": 2.11, "interface_dipole_eV": 0.21, "alignment": "straddling (type I), with the lower conduction edge in Rh₂S₃ and the higher valence edge in Rh₂S₃"}, "standard_errors": {"work_of_separation_J_per_m2": 0.05, "valence_offset_eV": 0.31, "conduction_offset_eV": 0.31, "interface_dipole_eV": 0.12, "shortest_distance_across_A": 0.23}, "definitions": {"valence_offset_eV": "The film's valence edge less the substrate's.", "conduction_offset_eV": "The film's conduction edge less the substrate's.", "work_of_separation_J_per_m2": "The energy to part the interface into two relaxed slabs, with the film still strained.", "shortest_distance_across_A": "The shortest distance between an atom of the substrate and one of the film.", "interface_dipole_eV": "How far joining raises the film's levels against the substrate's, from where a common vacuum level puts them.", "standard_errors": "Rough allowances for tied endings, a field in a slab, charge in r²SCAN's bands or a semimetal's gap on the k-mesh. They aren't statistical, and leave out the method's own error."}, "search": ["the learned potential PET-MAD, with D3's dispersion, relaxed 32 placings of 2 pairs of endings, and has a work of separation of 0.79 J/m² for this one", "SrTa₄O₁₁ ends, before relaxing and in one cell of its face, in Ta₂O₂, O₃ at 0.5 Å, O₃ at 0.6 Å, SrTaO at 1.0 Å", "Rh₂S₃ ends, before relaxing and in one cell of its face, in S, S₂ at 0.4 Å, Rh₄ at 1.2 Å, S₂ at 2.1 Å"], "other_endings": ["in the same DFT with SrTa₄O₁₁ ending in O, Ta₂O₂ at 1.2 Å, O₅ at 1.7 Å, SrTaO at 2.1 Å, which ranks 0.07 J/m² behind: valence offset +2.56 eV, conduction offset −1.21 eV, dipole −0.03 eV and work of separation 0.80 J/m² (its joined cell's furthest atom, of S, moved 1.61 Å; less sure, for next to no gap in the joined cell, states deep in a bare slab's gap and a rearranged joined cell)", "another pair of endings ties with the first, in this ranking or in the potential's alone, so its values could have come first"], "bonding": "shortest distance across 2.11 Å (Rh–O, the film's atom first); contacts within 1.17 times their covalent radii and 0.7 Å of both atoms' shortest: Rh–O 3.9 per nm² at 2.11–2.40 Å, S–Ta 4.9 per nm² at 2.51–3.09 Å, S–Sr 2.0 per nm² at 2.93–3.45 Å", "structure": {"cell_A": [[6.243, 0.0, 0.0], [0.0, 16.414, 0.0], [0.0, 0.0, 57.6]], "symbols": "O O Ta Ta O O O O O O Sr Ta O O Ta Ta O O O O Sr Ta O O O O O O Ta Ta O O O O Ta Ta O O O O O O Sr Ta O O Ta Ta O O O O Sr Ta O O O O O O Ta Ta O O O O Ta Ta O O O O O O Sr Ta O O Ta Ta O O O O Sr Ta O O O O O O Ta Ta O O O O Ta Ta O O O O O O Sr Ta O O Ta Ta O O O O Sr Ta O O O O O O Ta Ta O O O O Ta Ta O O O O O O Sr Ta O O Ta Ta O O O O Sr Ta O O O O O O Ta Ta O O S S S Rh Rh Rh Rh S S S S S S Rh Rh Rh Rh S S S S S S Rh Rh Rh Rh S S S S S S Rh Rh Rh Rh S S S S S S Rh Rh Rh Rh S S S S S S Rh Rh Rh Rh S S S S S S Rh Rh Rh Rh S S S S S S Rh Rh Rh Rh S S S S S S Rh Rh Rh Rh S S S S S S Rh Rh Rh Rh S S S S S S Rh Rh Rh Rh S S S S S S Rh Rh Rh Rh S S S S S S Rh Rh Rh Rh S S S S S S Rh Rh Rh Rh S S S S S S Rh Rh Rh Rh S S S S S S Rh Rh Rh Rh S S S", "substrate_atoms": 160, "positions_from_the_learned_potential_A": [[3.48, 1.71, 6.88], [1.03, 11.88, 6.93], [5.02, 1.0, 7.57], [4.05, 9.01, 7.53], [1.61, 6.62, 7.14], [5.71, 9.68, 7.05], [2.03, 14.91, 7.35], [2.36, 3.91, 7.34], [2.35, 9.58, 7.04], [0.56, 1.55, 7.11], [6.18, 13.76, 7.76], [2.9, 5.62, 7.87], [4.24, 7.16, 7.62], [4.69, 15.64, 7.87], [1.99, 2.21, 8.24], [0.98, 10.57, 8.11], [5.01, 1.68, 9.22], [4.03, 9.75, 9.16], [4.74, 4.76, 8.57], [3.97, 13.29, 8.9], [0.04, 6.83, 9.06], [2.9, 14.95, 8.91], [0.76, 3.15, 9.45], [2.2, 11.39, 9.49], [2.4, 0.55, 9.15], [2.2, 5.76, 9.59], [6.0, 11.71, 9.31], [1.38, 14.05, 9.73], [4.13, 11.64, 9.99], [5.05, 3.55, 10.0], [0.55, 9.14, 9.83], [3.09, 3.08, 9.89], [0.0, 4.9, 10.86], [3.66, 15.1, 10.96], [1.98, 4.39, 11.06], [1.06, 12.63, 11.04], [4.73, 10.39, 11.37], [3.09, 12.42, 11.46], [5.22, 2.35, 11.57], [5.61, 7.36, 11.46], [5.46, 13.04, 11.42], [3.9, 4.78, 11.44], [3.14, 0.95, 11.7], [0.03, 9.23, 11.7], [0.96, 10.96, 11.98], [1.58, 2.97, 12.24], [5.36, 5.73, 12.49], [4.01, 13.94, 12.49], [1.58, 5.73, 12.49], [1.54, 13.94, 12.49], [1.58, 8.48, 12.73], [0.96, 0.5, 12.99], [3.12, 10.43, 13.16], [0.0, 2.22, 13.16], [3.89, 6.61, 13.49], [5.47, 14.81, 13.49], [5.63, 4.07, 13.49], [5.28, 9.19, 13.54], [3.12, 15.44, 13.56], [4.67, 1.2, 13.79], [1.12, 15.21, 13.94], [2.0, 7.0, 13.94], [3.74, 12.72, 14.0], [6.24, 6.59, 14.12], [3.12, 8.42, 14.92], [0.62, 2.3, 15.04], [5.13, 8.02, 15.1], [4.24, 16.22, 15.1], [1.54, 13.82, 15.25], [0.0, 15.99, 15.48], [2.16, 5.83, 15.5], [2.35, 0.2, 15.55], [0.77, 8.41, 15.55], [2.5, 10.95, 15.55], [6.24, 4.59, 15.88], [3.12, 12.8, 15.88], [4.08, 14.52, 16.05], [4.7, 6.54, 16.31], [2.23, 9.29, 16.55], [0.89, 1.08, 16.55], [4.7, 9.29, 16.55], [4.66, 1.08, 16.55], [4.7, 12.04, 16.8], [4.08, 4.06, 17.05], [0.0, 13.99, 17.23], [3.12, 5.78, 17.23], [0.77, 10.17, 17.56], [2.35, 1.96, 17.56], [2.5, 7.63, 17.56], [2.16, 12.75, 17.61], [6.24, 2.59, 17.63], [1.54, 4.76, 17.86], [4.24, 2.36, 18.01], [5.13, 10.57, 18.01], [0.62, 16.28, 18.06], [3.12, 10.16, 18.19], [0.0, 11.99, 18.98], [3.74, 5.86, 19.11], [2.0, 11.58, 19.17], [1.12, 3.37, 19.17], [4.67, 0.97, 19.32], [3.12, 3.14, 19.55], [5.28, 9.39, 19.57], [5.63, 14.51, 19.62], [5.47, 3.77, 19.62], [3.89, 11.97, 19.62], [3.12, 8.15, 19.94], [6.24, 16.36, 19.94], [0.96, 1.67, 20.12], [1.58, 10.1, 20.37], [5.36, 12.85, 20.62], [4.01, 4.65, 20.62], [1.58, 12.85, 20.62], [1.54, 4.65, 20.62], [1.58, 15.61, 20.87], [0.98, 7.61, 21.07], [3.13, 1.22, 21.36], [0.04, 9.33, 21.36], [3.9, 13.74, 21.69], [5.49, 5.54, 21.59], [5.64, 11.21, 21.61], [5.26, 16.31, 21.65], [3.11, 6.17, 21.73], [4.68, 8.35, 21.95], [1.09, 5.94, 22.04], [1.97, 14.18, 22.08], [3.71, 3.48, 22.1], [0.0, 13.69, 22.25], [3.09, 15.54, 23.07], [0.71, 9.4, 23.14], [5.1, 15.08, 23.15], [4.24, 6.96, 23.25], [1.55, 4.55, 23.38], [0.09, 6.75, 23.61], [2.09, 12.93, 23.7], [2.6, 1.7, 23.79], [2.51, 7.49, 23.85], [0.75, 15.54, 23.6], [0.03, 11.65, 23.95], [3.08, 3.63, 24.14], [4.18, 5.26, 24.18], [4.82, 13.67, 24.52], [2.16, 0.09, 24.77], [0.92, 8.23, 24.91], [4.66, 16.34, 24.59], [4.86, 8.17, 24.77], [4.9, 2.79, 24.68], [3.95, 11.13, 24.71], [0.13, 4.83, 25.36], [3.12, 13.06, 25.27], [0.64, 0.94, 25.5], [2.56, 8.98, 26.01], [2.37, 14.77, 25.62], [2.38, 3.77, 25.83], [0.13, 9.88, 25.6], [2.33, 12.18, 26.7], [4.28, 9.66, 25.8], [5.01, 1.31, 25.79], [0.71, 6.98, 26.29], [3.2, 0.78, 26.45], [1.75, 11.51, 50.72], [0.93, 14.37, 50.45], [2.57, 8.64, 50.45], [3.07, 14.75, 49.49], [0.42, 8.26, 49.5], [0.08, 12.39, 49.53], [3.43, 10.62, 49.53], [4.04, 12.76, 48.81], [5.71, 10.26, 48.81], [4.87, 7.4, 48.37], [1.75, 7.41, 47.82], [2.63, 10.27, 47.45], [0.87, 12.74, 47.45], [0.36, 10.63, 46.63], [3.14, 12.39, 46.63], [3.5, 8.29, 46.61], [0.0, 14.73, 46.61], [5.73, 8.65, 45.75], [4.01, 14.37, 45.74], [4.87, 11.51, 45.4], [1.75, 11.51, 44.83], [0.89, 14.37, 44.48], [2.61, 8.65, 44.48], [3.12, 14.72, 43.62], [0.38, 8.3, 43.62], [6.24, 12.4, 43.6], [3.5, 10.62, 43.6], [4.01, 12.75, 42.74], [5.73, 10.27, 42.74], [4.87, 7.4, 42.39], [1.75, 7.41, 41.83], [2.61, 10.27, 41.47], [0.89, 12.75, 41.47], [0.38, 10.62, 40.61], [3.12, 12.4, 40.61], [3.5, 8.3, 40.6], [6.24, 14.72, 40.59], [5.73, 8.65, 39.73], [4.01, 14.37, 39.73], [4.87, 11.51, 39.38], [1.75, 11.51, 38.82], [0.89, 14.37, 38.46], [2.61, 8.65, 38.46], [3.12, 14.72, 37.6], [0.38, 8.3, 37.6], [6.24, 12.4, 37.59], [3.5, 10.62, 37.59], [4.01, 12.75, 36.72], [5.73, 10.27, 36.72], [4.87, 7.4, 36.37], [1.75, 7.41, 35.81], [2.61, 10.27, 35.46], [0.89, 12.75, 35.46], [0.38, 10.62, 34.59], [3.12, 12.4, 34.59], [3.5, 8.3, 34.58], [6.24, 14.72, 34.58], [5.73, 8.65, 33.72], [4.01, 14.37, 33.72], [4.87, 11.51, 33.36], [1.75, 11.51, 32.8], [0.89, 14.37, 32.45], [2.6, 8.63, 32.44], [3.13, 14.72, 31.59], [0.35, 8.27, 31.58], [0.02, 12.39, 31.59], [3.48, 10.61, 31.58], [3.99, 12.73, 30.73], [5.75, 10.27, 30.78], [4.86, 7.34, 30.32], [1.66, 7.38, 29.81], [2.59, 10.27, 29.45], [0.93, 12.75, 29.46], [0.34, 10.65, 28.74], [3.2, 12.4, 28.62], [3.43, 8.27, 28.72], [0.04, 14.71, 28.74], [5.51, 8.76, 27.9], [4.22, 14.33, 27.76], [4.96, 11.53, 27.48], [1.75, 3.3, 50.72], [0.93, 6.17, 50.45], [2.57, 0.43, 50.45], [3.07, 6.55, 49.49], [0.42, 0.05, 49.5], [0.08, 4.18, 49.53], [3.43, 2.41, 49.53], [4.04, 4.55, 48.81], [5.71, 2.05, 48.81], [4.87, 15.61, 48.37], [1.75, 15.61, 47.82], [2.63, 2.07, 47.45], [0.87, 4.54, 47.45], [0.36, 2.42, 46.63], [3.14, 4.19, 46.63], [3.5, 0.08, 46.61], [0.0, 6.52, 46.61], [5.73, 0.44, 45.75], [4.01, 6.16, 45.74], [4.87, 3.3, 45.4], [1.75, 3.3, 44.83], [0.89, 6.16, 44.48], [2.61, 0.44, 44.48], [3.12, 6.52, 43.62], [0.38, 0.09, 43.62], [6.24, 4.19, 43.6], [3.5, 2.41, 43.6], [4.01, 4.54, 42.74], [5.73, 2.06, 42.74], [4.87, 15.61, 42.39], [1.75, 15.61, 41.83], [2.61, 2.06, 41.47], [0.89, 4.54, 41.47], [0.38, 2.41, 40.61], [3.12, 4.19, 40.61], [3.5, 0.09, 40.6], [6.24, 6.52, 40.59], [5.73, 0.44, 39.73], [4.01, 6.16, 39.73], [4.87, 3.3, 39.38], [1.75, 3.3, 38.82], [0.89, 6.16, 38.46], [2.61, 0.44, 38.46], [3.12, 6.52, 37.6], [0.38, 0.09, 37.6], [6.24, 4.19, 37.59], [3.5, 2.41, 37.59], [4.01, 4.54, 36.72], [5.73, 2.06, 36.72], [4.87, 15.61, 36.37], [1.75, 15.61, 35.81], [2.61, 2.06, 35.46], [0.89, 4.54, 35.46], [0.38, 2.41, 34.59], [3.12, 4.19, 34.59], [3.5, 0.09, 34.58], [6.24, 6.52, 34.58], [5.73, 0.44, 33.72], [4.01, 6.16, 33.72], [4.87, 3.3, 33.36], [1.75, 3.3, 32.8], [0.88, 6.16, 32.45], [2.62, 0.45, 32.45], [3.1, 6.5, 31.57], [0.38, 0.08, 31.59], [0.02, 4.21, 31.56], [3.5, 2.42, 31.55], [3.97, 4.53, 30.67], [5.79, 2.08, 30.78], [4.85, 15.61, 30.37], [1.82, 15.6, 29.83], [2.68, 2.04, 29.4], [0.94, 4.64, 29.36], [0.46, 2.46, 28.78], [3.18, 4.17, 28.55], [3.62, 0.07, 28.6], [6.13, 6.62, 28.49], [5.84, 0.45, 27.99], [3.94, 6.2, 27.66], [5.02, 3.29, 27.52]], "relaxed_positions_A": [[3.48, 1.71, 6.88], [1.03, 11.88, 6.93], [5.02, 1.0, 7.57], [4.05, 9.01, 7.53], [1.61, 6.62, 7.14], [5.71, 9.68, 7.05], [2.03, 14.91, 7.35], [2.36, 3.91, 7.34], [2.35, 9.58, 7.04], [0.56, 1.55, 7.11], [6.18, 13.76, 7.76], [2.9, 5.62, 7.87], [4.24, 7.16, 7.62], [4.69, 15.64, 7.87], [1.99, 2.21, 8.24], [0.98, 10.57, 8.11], [5.01, 1.68, 9.22], [4.03, 9.75, 9.16], [4.74, 4.76, 8.57], [3.97, 13.29, 8.9], [0.04, 6.83, 9.06], [2.9, 14.95, 8.91], [0.76, 3.15, 9.45], [2.2, 11.39, 9.49], [2.4, 0.55, 9.15], [2.2, 5.76, 9.59], [6.0, 11.71, 9.31], [1.38, 14.05, 9.73], [4.13, 11.64, 9.99], [5.05, 3.55, 10.0], [0.55, 9.14, 9.83], [3.09, 3.08, 9.89], [0.0, 4.9, 10.86], [3.66, 15.1, 10.96], [1.98, 4.39, 11.06], [1.06, 12.63, 11.04], [4.73, 10.39, 11.37], [3.09, 12.42, 11.46], [5.22, 2.35, 11.57], [5.61, 7.36, 11.46], [5.46, 13.04, 11.42], [3.9, 4.78, 11.44], [3.14, 0.95, 11.7], [0.03, 9.23, 11.7], [0.96, 10.96, 11.98], [1.58, 2.97, 12.24], [5.36, 5.73, 12.49], [4.01, 13.94, 12.49], [1.58, 5.73, 12.49], [1.54, 13.94, 12.49], [1.58, 8.48, 12.73], [0.96, 0.5, 12.99], [3.12, 10.43, 13.16], [0.0, 2.22, 13.16], [3.89, 6.61, 13.49], [5.47, 14.81, 13.49], [5.63, 4.07, 13.49], [5.28, 9.19, 13.54], [3.12, 15.44, 13.56], [4.67, 1.2, 13.79], [1.12, 15.21, 13.94], [2.0, 7.0, 13.94], [3.74, 12.72, 14.0], [6.24, 6.59, 14.12], [3.12, 8.42, 14.92], [0.62, 2.3, 15.04], [5.13, 8.02, 15.1], [4.24, 16.22, 15.1], [1.54, 13.82, 15.25], [0.0, 15.99, 15.48], [2.16, 5.83, 15.5], [2.35, 0.2, 15.55], [0.77, 8.41, 15.55], [2.5, 10.95, 15.55], [6.24, 4.59, 15.88], [3.12, 12.8, 15.88], [4.08, 14.52, 16.05], [4.7, 6.54, 16.31], [2.23, 9.29, 16.55], [0.89, 1.08, 16.55], [4.7, 9.29, 16.55], [4.66, 1.08, 16.55], [4.7, 12.04, 16.8], [4.08, 4.06, 17.05], [0.0, 13.99, 17.23], [3.12, 5.78, 17.23], [0.77, 10.17, 17.56], [2.35, 1.96, 17.56], [2.5, 7.63, 17.56], [2.16, 12.75, 17.61], [6.24, 2.59, 17.63], [1.54, 4.76, 17.86], [4.24, 2.36, 18.01], [5.13, 10.57, 18.01], [0.62, 16.28, 18.06], [3.12, 10.16, 18.19], [0.0, 11.99, 18.98], [3.74, 5.86, 19.11], [2.0, 11.58, 19.17], [1.12, 3.37, 19.17], [4.67, 0.97, 19.32], [3.12, 3.14, 19.55], [5.28, 9.39, 19.57], [5.63, 14.51, 19.62], [5.47, 3.77, 19.62], [3.89, 11.97, 19.62], [3.12, 8.15, 19.94], [6.24, 16.36, 19.94], [0.96, 1.67, 20.12], [1.58, 10.1, 20.37], [5.36, 12.85, 20.62], [4.01, 4.65, 20.62], [1.58, 12.85, 20.62], [1.54, 4.65, 20.62], [1.58, 15.61, 20.87], [0.95, 7.59, 21.06], [3.13, 1.22, 21.36], [0.04, 9.33, 21.32], [3.91, 13.76, 21.71], [5.47, 5.53, 21.57], [5.62, 11.2, 21.6], [5.27, 16.31, 21.67], [3.09, 6.22, 21.81], [4.67, 8.36, 21.98], [1.06, 5.9, 22.0], [1.97, 14.19, 22.1], [3.71, 3.51, 22.11], [0.01, 13.67, 22.26], [3.1, 15.56, 23.06], [0.7, 9.4, 23.09], [5.11, 15.08, 23.15], [4.23, 7.01, 23.3], [1.55, 4.57, 23.38], [0.09, 6.77, 23.59], [2.1, 12.91, 23.71], [2.63, 1.72, 23.8], [2.6, 7.71, 24.02], [0.78, 15.49, 23.6], [0.03, 11.65, 23.91], [3.09, 3.64, 24.15], [4.17, 5.31, 24.19], [4.81, 13.65, 24.53], [2.23, 0.07, 24.77], [0.87, 8.2, 24.83], [4.65, 16.35, 24.59], [4.95, 8.18, 24.85], [4.91, 2.82, 24.71], [3.94, 11.08, 24.83], [0.15, 4.87, 25.39], [3.13, 13.04, 25.28], [0.68, 0.94, 25.44], [2.97, 9.09, 26.83], [2.41, 14.77, 25.64], [2.39, 3.78, 25.84], [0.35, 9.88, 25.59], [2.42, 12.24, 26.79], [4.46, 9.69, 25.95], [5.07, 1.32, 25.79], [0.89, 7.02, 26.28], [3.27, 0.8, 26.47], [1.99, 11.57, 50.76], [1.17, 14.43, 50.49], [2.81, 8.7, 50.48], [3.31, 14.81, 49.53], [0.66, 8.32, 49.53], [0.32, 12.45, 49.57], [3.67, 10.68, 49.57], [4.28, 12.82, 48.84], [5.95, 10.32, 48.84], [5.11, 7.46, 48.4], [1.99, 7.47, 47.86], [2.87, 10.33, 47.48], [1.11, 12.8, 47.48], [0.6, 10.68, 46.67], [3.38, 12.45, 46.67], [3.74, 8.35, 46.64], [0.24, 14.79, 46.64], [5.97, 8.71, 45.78], [4.25, 14.43, 45.78], [5.11, 11.57, 45.43], [1.99, 11.57, 44.87], [1.13, 14.43, 44.51], [2.85, 8.71, 44.51], [3.36, 14.78, 43.65], [0.62, 8.36, 43.65], [6.48, 12.46, 43.64], [3.74, 10.68, 43.64], [4.25, 12.81, 42.77], [5.97, 10.33, 42.77], [5.11, 7.46, 42.42], [1.99, 7.47, 41.86], [2.85, 10.33, 41.51], [1.13, 12.81, 41.51], [0.62, 10.68, 40.64], [3.36, 12.46, 40.64], [3.74, 8.36, 40.63], [6.48, 14.78, 40.63], [5.97, 8.71, 39.77], [4.25, 14.43, 39.77], [5.11, 11.57, 39.41], [1.99, 11.57, 38.85], [1.13, 14.43, 38.5], [2.85, 8.71, 38.5], [3.36, 14.78, 37.63], [0.62, 8.36, 37.63], [6.48, 12.46, 37.62], [3.74, 10.68, 37.62], [4.25, 12.81, 36.76], [5.97, 10.33, 36.76], [5.11, 7.46, 36.4], [1.99, 7.47, 35.84], [2.85, 10.33, 35.49], [1.13, 12.81, 35.49], [0.62, 10.68, 34.63], [3.36, 12.46, 34.63], [3.74, 8.36, 34.61], [6.48, 14.78, 34.61], [5.97, 8.71, 33.75], [4.25, 14.43, 33.75], [5.11, 11.57, 33.4], [1.99, 11.57, 32.83], [1.13, 14.44, 32.49], [2.84, 8.69, 32.47], [3.37, 14.78, 31.62], [0.59, 8.33, 31.61], [0.26, 12.45, 31.63], [3.73, 10.68, 31.61], [4.24, 12.79, 30.74], [6.01, 10.33, 30.8], [5.07, 7.43, 30.35], [1.92, 7.46, 29.82], [2.84, 10.34, 29.51], [1.17, 12.84, 29.52], [0.61, 10.74, 28.78], [3.4, 12.46, 28.64], [3.71, 8.37, 28.71], [0.21, 14.77, 28.76], [5.85, 8.82, 27.97], [4.38, 14.41, 27.75], [5.21, 11.61, 27.49], [1.99, 3.36, 50.76], [1.17, 6.23, 50.49], [2.81, 0.49, 50.48], [3.31, 6.61, 49.53], [0.66, 0.11, 49.53], [0.32, 4.24, 49.57], [3.67, 2.47, 49.57], [4.28, 4.61, 48.84], [5.95, 2.11, 48.84], [5.11, 15.67, 48.4], [1.99, 15.67, 47.86], [2.87, 2.13, 47.48], [1.11, 4.6, 47.48], [0.6, 2.48, 46.67], [3.38, 4.25, 46.67], [3.74, 0.14, 46.64], [0.24, 6.58, 46.64], [5.97, 0.5, 45.78], [4.25, 6.22, 45.78], [5.11, 3.36, 45.43], [1.99, 3.36, 44.87], [1.13, 6.22, 44.51], [2.85, 0.5, 44.51], [3.36, 6.58, 43.65], [0.62, 0.15, 43.65], [6.48, 4.25, 43.64], [3.74, 2.47, 43.64], [4.25, 4.6, 42.77], [5.97, 2.12, 42.77], [5.11, 15.67, 42.42], [1.99, 15.67, 41.86], [2.85, 2.12, 41.51], [1.13, 4.6, 41.51], [0.62, 2.47, 40.64], [3.36, 4.25, 40.64], [3.74, 0.15, 40.63], [6.48, 6.57, 40.63], [5.97, 0.5, 39.77], [4.25, 6.22, 39.77], [5.11, 3.36, 39.41], [1.99, 3.36, 38.85], [1.13, 6.22, 38.5], [2.85, 0.5, 38.5], [3.36, 6.58, 37.63], [0.62, 0.15, 37.63], [6.48, 4.25, 37.62], [3.74, 2.47, 37.62], [4.25, 4.6, 36.76], [5.97, 2.12, 36.76], [5.11, 15.67, 36.4], [1.99, 15.67, 35.84], [2.85, 2.12, 35.49], [1.13, 4.6, 35.49], [0.62, 2.47, 34.63], [3.36, 4.25, 34.63], [3.74, 0.15, 34.61], [6.48, 6.57, 34.61], [5.97, 0.5, 33.75], [4.25, 6.22, 33.75], [5.11, 3.36, 33.4], [1.99, 3.36, 32.83], [1.11, 6.22, 32.47], [2.85, 0.5, 32.47], [3.33, 6.56, 31.6], [0.61, 0.14, 31.61], [0.26, 4.26, 31.59], [3.74, 2.49, 31.57], [4.19, 4.59, 30.69], [6.02, 2.14, 30.79], [5.08, 15.67, 30.37], [2.02, 15.67, 29.84], [2.87, 2.12, 29.44], [1.14, 4.68, 29.38], [0.65, 2.51, 28.76], [3.37, 4.25, 28.59], [3.81, 0.14, 28.63], [6.38, 6.68, 28.54], [6.02, 0.51, 27.97], [4.2, 6.25, 27.65], [5.17, 3.3, 27.53]], "largest_force_eV_per_A": 0.073}, "notes_on_the_results": {"known_limit": "The crystals have begun to react or mix, which the values include, where atoms have lost at least half of their shortest bonds to their own crystal and are bonded to the other: 1 O of SrTa₄O₁₁ (from Ta to Rh).", "warnings": ["Alone, the slab of Rh₂S₃ has states deep in its gap, as a face that isn't fully reconstructed does. Its bare levels, the dipole and the work may therefore be far from a real surface's.", "The joined cell has next to no gap in r²SCAN, so the offsets depend on how the states there are filled.", "The joined cell has rearranged, moving an atom of O in SrTa₄O₁₁ by 1.3 Å, and another search could end elsewhere.", "Alone, the slab of SrTa₄O₁₁ has rearranged, moving an atom of O by 2.0 Å. Its bare levels are that slab's, and the work is measured against it."]}, "run_times": ["structure search with the learned potential PET-MAD and D3 (320 atoms): 993 s on 16 vCPUs (AMD EPYC).", "r²SCAN+rVV10 potentials and edges of a bulk crystal in our DFT code, 2 runs (20 to 32 atoms): 7 to 9 s each on 16 vCPUs (AMD EPYC).", "HSE06 band edges of a bulk crystal in our DFT code, 2 runs (20 to 32 atoms): 10 to 24 s each on 60 vCPUs (AMD EPYC).", "r²SCAN+rVV10 relaxation of a slab in our DFT code, 2 runs (320 atoms): 2,450 to 3,312 s each on 60 vCPUs (AMD EPYC).", "r²SCAN+rVV10 single point of a slab in our DFT code, 2 runs (320 atoms): 419 to 576 s each on 60 vCPUs (AMD EPYC).", "r²SCAN+rVV10 relaxation of a slab in our DFT code, 3 runs (160 atoms): 288 to 911 s each on 16 vCPUs (AMD EPYC, Intel Xeon).", "r²SCAN+rVV10 single point of a slab in our DFT code, 3 runs (160 atoms): 135 to 171 s each on 16 vCPUs (AMD EPYC, Intel Xeon)."]}